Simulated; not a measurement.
{"reaction": "Mo((CH3)3CN)2(N(CH3)2)2 + CH3 → Mo(CH3C(CH2)(CH3)N)((CH3)3CN)(N(CH3)2)2 + CH4", "what": "Abstraction in the gas: CH3 takes H from C.", "abbreviations": {"(CH3)3CN": "tert-butylimido, bound by N"}, "about": "One reaction of two uncharged molecules in the gas. The first is a precursor for atomic layer or chemical vapour deposition, a fragment of one or the product of its earlier exchanges, and the other a co-reactant, etchant, by-product or radical that it may meet. Such reactions run where doses overlap, and are only analogues of those on a surface. The reaction was listed by rule, so the same pair may react faster in another way, and its molecules may never have been made. Each is taken as a monomer, though some, such as BH3 and many of Al's, dimerise. Formulas show which atoms are joined, and no multiple bonds.", "method": {"program": "PySCF 2.15.1, in Gaussian basis sets with density fitting. Elements beyond Kr have scalar-relativistic core potentials, and lighter ones no relativity.", "search": "The learned potential OrbMol-v2 searched each molecule's shapes, conformers and spins. It sought the path from random guesses with the bonds half made, and by drawing the free molecules together, and followed each saddle down on both sides. Isomers of one complex are taken to interconvert freely.", "structures": "The lowest few forms of each molecule and the lowest path's saddles were relaxed in ωB97X-D3(BJ), in def2-TZVP with def2-SVP on C and H. So were that path's intermediates, and the reactants' complex and the deepest one where the potential binds them by over 34 kJ/mol, in one whole spin. That functional also gave the harmonic vibrations (by finite differences), the dipoles, the Mayer bond orders and the Hirshfeld charges, whose free atoms are spherical, spin-restricted Hartree–Fock ones.", "energies": "Single points on those structures in def2-TZVPD, with no counterpoise correction. ωB97M-V is the main method, and each molecule has the spin that is lowest in it. Open shells are unrestricted, and so is a singlet saddle, pair's complex or molecule with a partly filled d shell, where ωB97X-D3(BJ) finds that lower. Those states were tested for stability only in that functional, from which the others start. The d⁰ molecules of Cr, Ru and Os were tested too, unless a doubt says otherwise, but are taken as open shells only where all four functionals prefer that by 8 kJ/mol or more, since exact exchange favours it. Other singlet molecules are restricted and untested. r²SCAN has no exact exchange, and usually puts barriers too low. Spin–orbit coupling is left out, but for the levels of free O, OH and halogen atoms, which are from separate first-order PBE0 runs in our DFT code.", "thermal_terms": "Ideal gases at 1 bar, of rigid rotors with unscaled harmonic vibrations, each in one conformer. The entropy of modes under about 100 cm⁻¹ is damped by Grimme's formula. All the methods share these terms.", "rates": "Transition-state theory from the free reactants over each saddle, with Eckart's tunnelling. That is in series with their meeting, as hard spheres 5 Å across, and with the products' parting, by detailed balance with such a meeting (or for a single product, with its falling apart at kT/h). They're forward rates, in the limit of high pressure, with any complex in a steady state. An error of 10 kJ/mol changes one eightfold at 300 °C. The shared entropies' error can be tenfold too, and isn't in the spread."}, "known_errors": ["Against measurements on small molecules, ωB97M-V missed three of our five marks. Its reaction enthalpies are off by 7 kJ/mol on average (8%) in 27 cases with no transition metal, which passed, and by 20 (24%) in 14 with one, which missed. Its 16 rates of abstraction are off threefold on average, which passed. Its 12 other rates are off twentyfold, and their changes between like cases by 106%, which missed. The worst are its only two of transition metals: Ti(NMe2)4 with NH3 is ten million times too slow, for no known reason, and Fe(CO)4 with H2, which changes spin, 20,000 times too fast. Its 20 activation energies are off by 7 kJ/mol (42%), which missed. In that order CCSD(T), which lacks that Ti case, is off by 6%, 16%, elevenfold, eightfold and 21%. Four more cases have no calculated rate. Nearly all the rates are of silanes and germanes, and none is of Mo, W, Ru, Rh or Ir, nor of an exchange between centres, a silylation, an addition to an oxo or a transfer of O.", "In 47 random cases with a rate, most of them small, a separate search from other random starts gave one over ten times higher in 1 (2%), by 300,000 times, and over ten times lower in 2.", "DFT refines only the potential's lowest saddle for a stage, unless that fails. "], "molecules": {"Mo((CH3)3CN)2(N(CH3)2)2": {"spin": "singlet", "reacting_bonds": ["C–H 1.10 Å, order 0.97"], "charges_e": ["Mo +0.76", "C -0.12"], "dipole_D": 0.44, "symmetry_number": 2}, "CH3": {"spin": "doublet", "dipole_D": 0.0, "symmetry_number": 6}, "Mo(CH3C(CH2)(CH3)N)((CH3)3CN)(N(CH3)2)2": {"spin": "doublet", "charges_e": ["Mo +0.76"], "dipole_D": 0.24, "symmetry_number": 1}, "CH4": {"spin": "singlet", "reacting_bonds": ["C–H 1.10 Å, order 1.00"], "dipole_D": 0.0, "symmetry_number": 12}}, "reaction_enthalpy_at_298_K_kJ_mol": {"ωB97M-V": -8.6, "PW6B95-D3(BJ)": -13.5, "PBE0-D3(BJ)": -11.7, "r²SCAN-D4": -12.5, "range": "4.9 kJ/mol, 42% of their mean size", "signs": "agree"}, "of_which_zero_point_kJ_mol": 1.4, "reaction_entropy_at_298_K_J_mol_K": 4.9, "ωB97M-V_reaction_free_energy_at_1_bar_kJ_mol": {"100 °C": -10.4, "200 °C": -10.9, "300 °C": -11.3, "400 °C": -11.7}, "paths": [{"whole_spin": "doublet", "tries": 224, "path": "The lowest found. A lower one may exist.", "stages": [{"saddle_between": "the reactants' complex and the products' complex, by descents on the potential, whose saddle is like this one", "imaginary_mode_cm-1": "1850i", "enthalpy_over_the_free_reactants_at_298_K_kJ_mol": {"ωB97M-V": 47.8, "PW6B95-D3(BJ)": 38.7, "PBE0-D3(BJ)": 34.3, "r²SCAN-D4": 34.7, "range": "13.5 kJ/mol, 35% of their mean size", "signs": "agree"}, "of_which_zero_point_kJ_mol": -2.3, "entropy_at_298_K_J_mol_K": -144.6, "parting": ["C–H 1.34 Å, order 0.51"], "forming": ["C–H 1.35 Å, order 0.55"], "charge_on_the_first_reactants_atoms_e": 0.03, "spin_on_them": 0.52, "structure_Å": "Mo 0.00 0.00 0.00; C -2.01 2.47 -2.56; H -2.20 3.45 -3.04; H -2.91 2.18 -1.99; H -1.85 1.72 -3.35; C -0.79 2.55 -1.64; C 0.46 2.92 -2.44; H 1.34 2.97 -1.79; H 0.66 2.17 -3.22; H 0.34 3.90 -2.93; C -1.03 3.57 -0.52; H -0.17 3.61 0.16; H -1.20 4.58 -0.93; H -1.92 3.28 0.07; N -0.59 1.24 -1.05; C 2.73 2.39 0.94; H 3.22 1.74 -0.13; H 1.98 3.06 0.50; H 3.58 2.93 1.36; C 2.13 1.34 1.87; C 3.23 0.42 2.42; H 3.97 1.00 3.00; H 2.79 -0.34 3.08; H 3.75 -0.09 1.60; C 1.38 2.03 3.03; H 0.93 1.28 3.69; H 2.07 2.66 3.62; H 0.58 2.67 2.63; N 1.18 0.53 1.15; C 0.60 -1.51 -2.56; H -0.16 -0.80 -2.90; H 1.53 -1.34 -3.15; H 0.25 -2.54 -2.79; N 0.85 -1.35 -1.14; C 1.88 -2.24 -0.64; H 1.58 -3.30 -0.78; H 2.83 -2.09 -1.17; H 2.05 -2.07 0.43; C -2.87 -0.71 0.49; H -2.89 -0.32 -0.54; H -3.29 -1.74 0.47; H -3.55 -0.09 1.11; N -1.52 -0.70 1.01; C -1.44 -1.19 2.37; H -0.41 -1.14 2.74; H -1.78 -2.24 2.45; H -2.08 -0.58 3.05; C 3.67 1.08 -1.22; H 4.53 0.49 -0.88; H 2.81 0.47 -1.53; H 3.93 1.86 -1.94"}], "lowest_complexes_found": [{"what": "the reactants' complex", "enthalpy_over_the_free_reactants_at_298_K_kJ_mol": {"ωB97M-V": -9.3, "PW6B95-D3(BJ)": -10.0, "PBE0-D3(BJ)": -9.9, "r²SCAN-D4": -8.3, "range": "1.7 kJ/mol, 18% of their mean size", "signs": "agree"}, "entropy_at_298_K_J_mol_K": -114.0, "parting": ["C–H 1.10 Å, order 0.95"], "forming": ["C–H 2.81 Å, order 0.02"], "charge_on_the_first_reactants_atoms_e": 0.0, "spin_on_them": 0.04}]}], "rates": {"°C": [100, 200, 300, 400], "log10_rate_constant_cm3_per_molecule_and_s": {"ωB97M-V": [-19.6, -18.5, -17.6, -17.0], "PW6B95-D3(BJ)": [-18.3, -17.5, -16.8, -16.3], "PBE0-D3(BJ)": [-17.8, -17.0, -16.4, -15.9], "r²SCAN-D4": [-17.8, -17.1, -16.5, -16.0], "range": [1.8, 1.5, 1.2, 1.1]}, "ωB97M-V_log10_chance_per_collision": [-10.3, -9.3, -8.5, -7.9], "ωB97M-V_limited_at_300_°C_by": "a saddle", "ωB97M-V_tunnelling_factor_at_the_highest_saddle": [14.0, 4.5, 2.7, 2.1]}, "doubts": ["Some of these results are doubtful; see the notes after them."], "notes_on_the_results": {"doubts": ["In ωB97X-D3(BJ) Mo(CH3C(CH2)(CH3)N)((CH3)3CN)(N(CH3)2)2 has a doublet form at least 55 kJ/mol lower, in which a new C–N bond has formed, so it may not last."]}, "run_times": ["search over shapes, conformers and spins, with the learned potential OrbMol-v2, 2 runs (46 to 47 atoms): 395 to 580 s each on 16 vCPUs (AMD EPYC).", "ωB97X-D3(BJ) relaxations and vibrations, and single points in four functionals, in PySCF, 2 runs (46 to 47 atoms): 9,578 to 18,561 s each on 32 vCPUs (Intel Xeon).", "search over shapes, conformers and spins, with the learned potential OrbMol-v2, 2 runs (4 to 5 atoms): 9 to 13 s each on 4 vCPUs (AMD EPYC, Intel Xeon).", "ωB97X-D3(BJ) relaxations and vibrations, and single points in four functionals, in PySCF, 2 runs (4 to 5 atoms): 15 to 17 s each on 4 vCPUs (AMD EPYC).", "search for a reaction's path, with the learned potential OrbMol-v2 (51 atoms): 2,874 s on 16 vCPUs (AMD EPYC).", "ωB97X-D3(BJ) saddle search and vibrations, and single points in four functionals, in PySCF (51 atoms): 24,535 s on 32 vCPUs (AMD EPYC).", "ωB97X-D3(BJ) relaxation of a complex, its vibrations, and single points in four functionals, in PySCF (51 atoms): 18,775 s on 32 vCPUs (AMD EPYC).", "search for a reaction's path, with the learned potential OrbMol-v2 (51 atoms): 2,532 s on 32 vCPUs (AMD EPYC)."]}